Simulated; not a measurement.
{"formula": "AlCmO3", "space_group": "R-3c", "property": "magnetic ordering temperature, exchange couplings and magnons", "method": {"name": "r²SCAN fit to collinear orders' energies, with a classical Monte Carlo", "program": "The DFT code and UppASD 6.0.2", "known_error": "Our tests had too few crystals with such spins to give its error."}, "notes": ["The couplings are from the energies of collinear orders, with the relaxed crystal held. 12 runs were made, in cells of up to 20 atoms. The k-meshes have 48 to 108 points.", "The Curie–Weiss temperature is much rougher than an ordering temperature, and can have the wrong sign where couplings compete.", "With the same couplings, quantum spins S would have mean-field and Curie–Weiss temperatures (S + 1)/S times as large as these classical ones.", "The remaining notes are on the crystal's structure and ground state.", "Nearly all the compounds of Cm from which the hull is built are copies of like elements' compounds, so a missing competing phase is likelier than usual.", "The gap in r²SCAN is typically 20 to 30% too narrow, by our tests.", "With spin–orbit coupling a gap in r²SCAN is usually too narrow, so it needn't be nearer the real one than the gap without.", "r²SCAN can choose the wrong magnetic order, or give one to a crystal that really has none."], "structure": {"cell": {"a": 5.333, "c": 12.881}, "sites": [["Al", "6b", 0, 0, 0], ["Cm", "6a", 0, 0, 0.25], ["O", "18e", 0.4444, 0, 0.25]], "relaxed_in": "r²SCAN", "starting_structure": "a guess, made by putting other elements into another crystal's structure, with its cell estimated from like compounds, by learned potentials and a fit to DFT's volumes"}, "values": {"neel_temperature_K": null}, "ground_state": {"method": "r²SCAN", "program": "dft", "energy_above_hull_meV_per_atom": 0, "magnetic_order": "antiferromagnetic"}, "notes_on_the_results": {"notes": ["Because of the f moments of Cm, none of the figures below is given as a value.", "They are fitted to E = −Σ J e·e over pairs of unit vectors, so a positive J favours parallel spins. There are 5 couplings, out to 7.5 Å, which take in those of longer bonds. Of the couplings, 1 is too small to tell from none, and taken as none. The fit has no separate term for one bond within that reach, at 6.52 Å, so its coupling is either missing or taken in by others. The fit misses the energies by 0.00 meV per spin, where those energies span 14 meV per spin. The spins are Cm 7.0 μB, by the orders' net moments. Spin–orbit coupling is left out, and the functional describes the f moments of Cm badly, so what follows may be far from the truth.", "The chief couplings in meV, each with the first atom's number of such neighbours and how their spins lie: Cm–Cm −2.25 (6 at 3.75 Å, opposed), +0.03 (6 at 5.28 Å, parallel), +0.08 (6 at 5.33 Å, parallel), −0.16 (2 at 6.44 Å, opposed).", "All of one atom's couplings add up to: Cm +14.4 meV. In such a sum each counts as positive where it favours this order. In the model, parallel spins lie 14 meV per spin above this order, with the structure held.", "In the model this order is stable against every small turn, so no spiral, canting or other order lies lower.", "In a classical Monte Carlo (UppASD) it orders at 41 K, against 56 K in mean field. The Curie–Weiss temperature is −51 K for these classical spins.", "Magnons, by UppASD's linear spin-wave theory without anisotropy: their band is 4.2 meV wide, and long waves travel at 1.4 km/s."]}, "run_times": {"this_property": ["r²SCAN single point, 11 runs (spin-polarised): from 15 s (10 atoms, 108 k-points) to 1.8 min (20 atoms, 63 k-points) on 4 vCPUs (Intel Xeon), summing to 7.3 min.", "r²SCAN single point (20 atoms, 63 k-points, spin-polarised): 16 s on 16 vCPUs (Intel Xeon).", "UppASD, classical Heisenberg Monte Carlo temperature scan with the model's ground state and spin waves (2 spins and 20 couplings per cell, supercells of some thousands of spins): 26 s on 16 vCPUs (AMD EPYC).", "Together these used 40 vCPU-minutes."]}}